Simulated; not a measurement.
{"formula": "Sr3Ga10GeO20", "space_group": "C2/m", "property": "Bader charges", "method": {"name": "r²SCAN, with Bader's analysis of the density", "program": "our DFT code", "known_error": "In our tests on over 100 crystals, our DFT code's and VASP's mean charges of an element differed by 0.01 e in the median, and by about 0.3 e at most, in perchlorates, where our DFT code's match a calculation with all the electrons."}, "notes": ["Sites are numbered by element in the order of the structure's list, and are given only where an element's atoms differ by 0.05 e or more.", "A Bader charge is not an oxidation state: in a salt it's usually smaller, and in an alloy it also counts how the atoms share the space.", "Our own script averages the atoms' charges, and gives any maximum of the density on a bond between two like atoms of a non-metal or metalloid to those atoms.", "The remaining notes are on the crystal's structure and ground state.", "The gap in r²SCAN is typically 20 to 30% too narrow, by our tests."], "values": {"mean_charges_e": {"Sr": 1.68, "Ga": 1.95, "Ge": 2.53, "O": -1.35}, "charges_of_unlike_sites_e": {"Ga1": 2.03, "Ga2": 1.94, "Ga3": 1.92}, "mean_basin_volumes_Å3": {"Sr": 18.2, "Ga": 8.4, "Ge": 6.1, "O": 14.5}}, "structure": {"cell": {"a": 15.546, "b": 11.638, "c": 5.071, "beta": 108.46}, "sites": [["Sr", "2a", 0, 0, 0], ["Sr", "4i", 0.2774, 0, 0.288], ["Ga", "4h", 0, 0.3678, 0.5], ["Ga", "8j", 0.1385, 0.2853, 0.1671], ["Ga", "8j", 0.1427, 0.1357, 0.6555], ["Ge", "2b", 0, 0.5, 0], ["O", "4i", 0.0933, 0, 0.4988], ["O", "4i", 0.4343, 0, 0.6203], ["O", "8j", 0.0723, 0.3854, 0.896], ["O", "8j", 0.0814, 0.2545, 0.431], ["O", "8j", 0.1412, 0.1411, 0.0166], ["O", "8j", 0.2405, 0.3648, 0.3469]], "relaxed_in": "r²SCAN", "starting_structure": "a guess, made by putting other elements into another crystal's structure, and relaxing or resizing it with learned potentials"}, "ground_state": {"method": "r²SCAN", "program": "our DFT code", "energy_above_hull_meV_per_atom": 7, "magnetic_order": "none"}, "run_times": {"this_property": ["Our DFT code, r²SCAN single point with Bader charges (34 atoms, 96 k-points): 20 s on 16 vCPUs (AMD EPYC)."]}}